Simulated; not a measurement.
{"formula": "YSbF8", "space_group": "P2_1/m", "property": "orbital make-up of the electronic states", "method": {"name": "r²SCAN, with Löwdin's projections of the states", "program": "our DFT code", "known_error": "In our tests on 61 crystals, our DFT code and VASP agreed within 0.05 eV on a centre and 1 point on a share nine times in ten, but another choice of orbitals often changes a share by 10 to 60% of itself, and typically moves a centre by 0.1 eV, or by 0.3 for an early metal's d and 0.7 for a metal's p."}, "notes": ["Our DFT code projects the states on free atoms' orbitals, made orthogonal by Löwdin's method, and our own script averages over energy, so counts and shares are approximate.", "A shell's centre is the mean energy of the middle 80% of its filled states, over all its element's atoms, and its marks are the means around their 10% and 90% points. Its count includes its share of the bonds, so a formally empty shell has one too.", "What a shell has below the lowest energy that is counted, as in the 2s bands of N, O and F, is left out, so its count can be short.", "Energies are from the valence-band top, and states are counted down to −12 eV, or −17 for Sb 5s. A shell may have gaps between its marks, so its centre is a mean and needn't be a level. Weight in a distant band can pull a mark far out, and the centre too.", "The shares of the highest filled and the lowest empty state are means over any states that are degenerate with them. Those within 0.3 eV can differ, since a flatter band nearby can outweigh that state.", "The rest of the states lies in shells that aren't named, such as most elements' outer s, or in no orbital, as between the atoms. Most metals' empty p shells aren't projected on, so their neighbours' counts and shares take in part of that weight.", "The d shell of Y is wide enough to take in part of the neighbours' states, so its weight in the filled states can be too high.", "These states are calculated without spin–orbit coupling, which would split Sb 5p.", "The remaining notes are on the crystal's structure and ground state.", "The gap of a halide in r²SCAN is typically 25 to 35% too narrow, by our tests."], "structure": {"cell": {"a": 6.247, "b": 6.484, "c": 6.937, "beta": 105.78}, "sites": [["Y", "2e", 0.0824, 0.25, 0.4239], ["Sb", "2e", 0.698, 0.25, 0.8095], ["F", "2e", 0.459, 0.25, 0.9197], ["F", "2e", 0.4968, 0.25, 0.5494], ["F", "2e", 0.887, 0.25, 0.0783], ["F", "2e", 0.9689, 0.25, 0.733], ["F", "4f", 0.1949, 0.5294, 0.5999], ["F", "4f", 0.2749, 0.0414, 0.2087]], "relaxed_in": "r²SCAN", "starting_structure": "a guess, made by putting other elements into another crystal's structure, and relaxing or resizing it with learned potentials"}, "values": {"filled_shells": {"Y 4d": {"electrons_per_atom": 0.9, "centre_eV": -2.36, "lower_mark_eV": -4.3, "upper_mark_eV": -0.8}, "Sb 5s": {"electrons_per_atom": 0.6, "centre_eV": -7.96, "lower_mark_eV": -8.1, "upper_mark_eV": -7.8}, "Sb 5p": {"electrons_per_atom": 0.8, "centre_eV": -4.81, "lower_mark_eV": -5.3, "upper_mark_eV": -3.2}, "F 2p": {"electrons_per_atom": 5.6, "centre_eV": -2.25, "lower_mark_eV": -4.6, "upper_mark_eV": -0.5}}, "shares_within_0.3_eV_of_the_valence_band_top_percent": {"F 2p": 98, "Y 4d": 1, "the rest": 1}, "shares_within_0.3_eV_of_the_conduction_band_bottom_percent": {"Sb 5s": 47, "F 2p": 31, "Y 4d": 4, "the rest": 18}, "shares_of_the_highest_filled_state_percent": {"F 2p": 99, "the rest": 1}, "shares_of_the_lowest_empty_state_percent": {"Sb 5s": 45, "F 2p": 28, "Y 4d": 4, "the rest": 23}}, "ground_state": {"method": "r²SCAN", "program": "our DFT code", "energy_above_hull_meV_per_atom": 0, "magnetic_order": "none"}, "run_times": {"this_property": ["Our DFT code, r²SCAN single point with density of states (20 atoms, 4×4×4 k-mesh, 9×9×9 k-mesh for the density of states): 29 s on 16 vCPUs (AMD EPYC)."]}}